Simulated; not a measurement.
{"material": "R-3c AlF₃(01-12) on R-3m BaSiF₆(10-10)", "family": "junctions of semiconductors and insulators", "design": {"substrate": "BaSiF6", "film": "AlF3", "fit": 1}, "method": "One abrupt interface between two stoichiometric slabs in vacuum, at 0 K, with the film strained to the substrate. Indices are on the axes of each space group's standard setting. Each crystal was relaxed beforehand in r²SCAN+rVV10 in VASP. The learned potential PET-MAD ranked its faces and endings, and with D3 chose the arrangement, and but for magnetic metals and some other magnets set the film's thinning and inner displacements and each slab's far face, which DFT holds as they are. r²SCAN+rVV10 in our DFT code (PAW, 480 eV, dipole correction) relaxed up to 6 Å on each side of the interface, and the same atoms of each slab alone, for up to three pairs of endings. The values are those of the pair with the highest work of separation less the cost of its two cuts, which is the potential's less what the bare slabs gain in DFT. Band edges are those of the unstrained bulk crystals in HSE06, plus any spin–orbit shift from r²SCAN in VASP, lined up by the atoms' potentials in each slab's middle, and followed to the interface along any field there.", "check_against_measurements": {"summary": "The valence offsets were compared with published measurements on 103 pairs, whatever face was measured, and the conduction offsets on 40, many of them derived from measured gaps. They were 0.91 and 0.93 eV off (root mean square). Half of the valence offsets were within 0.38 eV, but 19 missed by over 1 eV, and the worst by 3.9 eV. Sorted afterwards, those with a face that is said to be made neutral by a partly filled plane, or with a warning of a field, did no better than predicting no change, and those with a gap of over 6 eV were about 1.2 eV off. The work and the dipole are unchecked. About a fifth of the library was added after this comparison: most of its magnets, ordered alloys and semimetals, every crystal of over 24 atoms, and those with Pr, Nd or a noble gas.", "properties": {"valence offset": {"bar": "missed, with a mean error in a change of 0.92 eV, against a bar of 0.35 and 1.76 for predicting no change", "least_change_taken_as_resolved": "0.95 eV"}, "conduction offset": {"bar": "missed, with a mean error in a change of 0.70 eV, against a bar of 0.35 and 1.42 for predicting no change", "least_change_taken_as_resolved": "0.95 eV"}}}, "known_limit": "Our DFT code often warns that a k-mesh, which is shifted off Γ, lacks the crystal's symmetry. For 107 bulk crystals with that warning, the HSE06 gaps were within 0.1 eV of VASP's. Its effect on the slabs is untested.", "warnings": ["Nothing tests how far the two crystals would react in time, or whether this interface could be grown. Other faces, endings or oxygen contents can give very different values."], "caution": "Some of these results are doubtful; see the notes after them.", "substrate": {"formula": "BaSiF6", "space_group": "R-3m", "lattice_lengths_A": [7.131, 7.131, 6.939], "face": "(10-10)", "cells_in_the_ending": 1, "outer_planes_before_relaxing": "F, F₂ at 0.7 Å, BaSi at 1.4 Å, F₃ at 2.1 Å", "on_the_relaxed_bare_face": "each element's outermost atom lies at a depth of 0.0 Å for F, 1.3 Å for Si and 1.4 Å for Ba", "hse06_gap_eV": 10.32, "r2scan_rvv10_gap_without_spin_orbit_coupling_eV": 8.84, "spin_orbit_coupling_included": true, "bare_ionisation_energy_eV": 10.57, "bare_electron_affinity_eV": 0.25}, "film": {"formula": "AlF3", "space_group": "R-3c", "lattice_lengths_A": [4.795, 4.795, 12.48], "face": "(01-12)", "cells_in_the_ending": 1, "outer_planes_before_relaxing": "F, F₂ at 1.4 Å, Al₂ at 1.7 Å, F₂ at 2.1 Å (the cut goes through a plane of F₂, and leaves it partly filled, with F)", "on_the_relaxed_bare_face": "each element's outermost atom lies at a depth of 0.0 Å for F and 1.6 Å for Al", "note": "The lattice lengths are the unstrained crystal's, and the bare levels the strained film's.", "hse06_gap_eV": 10.75, "r2scan_rvv10_gap_without_spin_orbit_coupling_eV": 9.22, "spin_orbit_coupling_included": false, "bare_ionisation_energy_eV": 13.61, "bare_electron_affinity_eV": 2.87}, "fit": "2 cells of AlF₃(01-12) on 1 of BaSiF₆(10-10), with [2-201] along [0001], in 49.5 Å² and 168 atoms; the film is strained by +4.2% and −0.9% in the plane and +0.3% along its normal", "values": {"valence_offset_eV": -1.17, "conduction_offset_eV": -0.74, "work_of_separation_J_per_m2": 0.69, "shortest_distance_across_A": 1.85, "interface_dipole_eV": 1.88, "alignment": "staggered (type II), with the lower conduction edge in AlF₃ and the higher valence edge in BaSiF₆"}, "standard_errors": {}, "definitions": {"valence_offset_eV": "The film's valence edge less the substrate's.", "conduction_offset_eV": "The film's conduction edge less the substrate's.", "work_of_separation_J_per_m2": "The energy to part the interface into two relaxed slabs, with the film still strained.", "shortest_distance_across_A": "The shortest distance between an atom of the substrate and one of the film.", "interface_dipole_eV": "How far joining raises the film's levels against the substrate's, from where a common vacuum level puts them."}, "search": ["the learned potential PET-MAD, with D3's dispersion, relaxed 32 placings, and has a work of separation of 0.67 J/m² for this one", "BaSiF₆ ends, before relaxing and in one cell of its face, in F, F₂ at 0.7 Å, BaSi at 1.4 Å, F₃ at 2.1 Å", "AlF₃ ends, before relaxing and in one cell of its face, in F, F₂ at 1.4 Å, Al₂ at 1.7 Å, F₂ at 2.1 Å (the cut goes through a plane of F₂, and leaves it partly filled, with F)"], "other_endings": [], "bonding": "shortest distance across 1.85 Å (Al–F, the film's atom first); contacts within 1.17 times their covalent radii and 0.7 Å of both atoms' shortest: Al–F 2.0 per nm² at 1.85 Å, F–Ba 2.0 per nm² at 2.43 Å", "structure": {"cell_A": [[6.939, 0.0, 0.0], [0.0, 7.131, 0.0], [0.0, 0.0, 53.76]], "symbols": "F F F Ba Si F F F F F F Ba Si F F F F F F Ba Si F F F F F F Ba Si F F F F F F Ba Si F F F F F F Ba Si F F F F F F Ba Si F F F F F F Ba Si F F F F F F Ba Si F F F F F F Al Al F F F F F F Al Al F F F F F F Al Al F F F F F F Al Al F F F F F F Al Al F F F F F F Al Al F F F F F F Al Al F F F F F F Al Al F F F F F F Al Al F F F F F F Al Al F F F F F F Al Al F F F F F F Al Al F F F", "substrate_atoms": 72, "positions_from_the_learned_potential_A": [[4.62, 7.13, 6.51], [6.69, 1.18, 7.16], [6.7, 5.97, 7.17], [2.18, 0.0, 7.98], [5.69, 0.0, 7.8], [4.69, 5.93, 8.53], [4.68, 1.2, 8.53], [0.15, 3.57, 8.63], [6.65, 0.01, 9.24], [2.2, 4.74, 9.16], [2.19, 2.39, 9.17], [4.72, 3.57, 9.94], [1.2, 3.57, 9.91], [0.26, 2.37, 10.67], [0.26, 4.76, 10.67], [2.46, 7.13, 10.67], [2.27, 3.57, 11.23], [4.46, 1.18, 11.34], [4.46, 5.95, 11.34], [6.92, 0.0, 12.01], [3.47, 7.13, 12.04], [2.47, 5.94, 12.72], [2.47, 1.19, 12.72], [4.78, 3.57, 12.72], [4.47, 7.13, 13.41], [6.78, 4.75, 13.41], [6.78, 2.38, 13.41], [2.31, 3.57, 14.09], [5.78, 3.57, 14.09], [4.78, 2.38, 14.78], [4.78, 4.75, 14.78], [0.16, 7.13, 14.78], [6.78, 3.57, 15.47], [2.16, 1.19, 15.47], [2.16, 5.94, 15.47], [4.63, 7.13, 16.15], [1.16, 7.13, 16.15], [0.16, 5.94, 16.84], [0.16, 1.19, 16.84], [2.47, 3.57, 16.84], [2.16, 7.13, 17.52], [4.47, 4.75, 17.53], [4.47, 2.38, 17.53], [6.94, 3.57, 18.21], [3.47, 3.57, 18.21], [2.47, 2.38, 18.9], [2.47, 4.75, 18.9], [4.78, 7.13, 18.9], [4.47, 3.57, 19.58], [6.78, 1.19, 19.58], [6.78, 5.94, 19.58], [2.36, 0.0, 20.25], [5.79, 7.13, 20.27], [4.82, 5.95, 20.99], [4.82, 1.18, 21.0], [0.07, 3.62, 21.03], [6.85, 7.12, 21.6], [2.09, 4.77, 21.71], [2.04, 2.37, 21.63], [4.52, 3.57, 22.61], [1.09, 3.57, 22.37], [0.04, 2.4, 23.05], [0.1, 4.74, 23.12], [2.92, 0.07, 23.04], [2.08, 3.48, 23.7], [4.76, 1.19, 24.15], [4.81, 5.98, 24.03], [0.35, 0.03, 24.15], [3.67, 7.1, 24.58], [2.67, 5.86, 25.02], [2.6, 1.08, 25.21], [4.51, 7.04, 26.18], [5.17, 6.38, 47.25], [1.02, 0.8, 45.73], [2.96, 6.42, 45.88], [4.76, 6.21, 45.65], [1.31, 6.25, 45.3], [1.49, 4.49, 45.32], [6.52, 5.96, 45.15], [1.66, 6.58, 43.64], [0.96, 2.49, 43.78], [0.94, 4.56, 42.24], [6.45, 6.65, 42.32], [1.23, 6.35, 41.93], [4.7, 6.34, 42.0], [1.55, 1.0, 41.68], [2.97, 6.03, 41.61], [4.98, 6.71, 40.22], [0.82, 6.13, 40.23], [0.79, 1.14, 38.78], [2.84, 6.81, 38.84], [4.57, 6.49, 38.49], [1.1, 6.49, 38.49], [1.41, 4.71, 38.21], [6.3, 6.18, 38.15], [1.38, 6.85, 36.76], [0.69, 2.71, 36.76], [0.66, 4.85, 35.31], [6.17, 6.95, 35.37], [0.96, 6.63, 35.02], [4.43, 6.63, 35.02], [1.27, 1.29, 34.74], [2.69, 6.32, 34.68], [4.71, 6.99, 33.29], [0.55, 6.42, 33.29], [0.57, 1.39, 31.88], [2.59, 7.03, 31.9], [4.32, 6.77, 31.53], [0.85, 6.74, 31.56], [1.12, 4.95, 31.27], [6.05, 6.46, 31.2], [1.13, 7.1, 29.82], [0.46, 2.84, 29.88], [0.56, 4.99, 28.49], [5.96, 0.03, 28.45], [0.76, 6.81, 28.09], [0.77, 3.23, 28.24], [1.01, 1.52, 27.77], [2.5, 6.6, 27.76], [0.3, 6.42, 26.49], [1.7, 2.82, 47.25], [4.48, 4.37, 45.73], [6.43, 2.86, 45.88], [1.3, 2.65, 45.65], [4.78, 2.68, 45.3], [4.96, 0.92, 45.32], [3.05, 2.4, 45.15], [5.13, 3.01, 43.64], [4.43, 6.06, 43.78], [4.41, 1.0, 42.24], [2.98, 3.09, 42.32], [4.7, 2.78, 41.93], [1.23, 2.78, 42.0], [5.02, 4.57, 41.68], [6.44, 2.47, 41.61], [1.51, 3.14, 40.22], [4.29, 2.57, 40.23], [4.26, 4.71, 38.78], [6.31, 3.24, 38.84], [1.1, 2.92, 38.49], [4.57, 2.92, 38.49], [4.88, 1.14, 38.21], [2.83, 2.61, 38.15], [4.85, 3.28, 36.76], [4.16, 6.28, 36.76], [4.13, 1.28, 35.31], [2.7, 3.38, 35.37], [4.43, 3.07, 35.02], [0.96, 3.07, 35.02], [4.74, 4.85, 34.74], [6.16, 2.75, 34.68], [1.24, 3.42, 33.29], [4.02, 2.85, 33.29], [4.03, 4.97, 31.73], [6.04, 3.48, 31.86], [0.84, 3.17, 31.6], [4.31, 3.18, 31.48], [4.61, 1.42, 31.29], [2.56, 2.89, 31.19], [4.54, 3.41, 29.68], [3.93, 6.66, 29.78], [4.02, 1.54, 28.08], [2.47, 3.55, 28.05], [4.28, 3.33, 27.77], [4.24, 6.88, 28.0], [4.55, 5.12, 27.86], [6.11, 3.12, 27.58], [4.13, 3.3, 26.08]], "relaxed_positions_A": [[4.62, 7.13, 6.51], [6.69, 1.18, 7.16], [6.7, 5.97, 7.17], [2.18, 0.0, 7.98], [5.69, 0.0, 7.8], [4.69, 5.93, 8.53], [4.68, 1.2, 8.53], [0.15, 3.57, 8.63], [6.65, 0.01, 9.24], [2.2, 4.74, 9.16], [2.19, 2.39, 9.17], [4.72, 3.57, 9.94], [1.2, 3.57, 9.91], [0.26, 2.37, 10.67], [0.26, 4.76, 10.67], [2.46, 7.13, 10.67], [2.27, 3.57, 11.23], [4.46, 1.18, 11.34], [4.46, 5.95, 11.34], [6.92, 0.0, 12.01], [3.47, 7.13, 12.04], [2.47, 5.94, 12.72], [2.47, 1.19, 12.72], [4.78, 3.57, 12.72], [4.47, 7.13, 13.41], [6.78, 4.75, 13.41], [6.78, 2.38, 13.41], [2.31, 3.57, 14.09], [5.78, 3.57, 14.09], [4.78, 2.38, 14.78], [4.78, 4.75, 14.78], [0.16, 7.13, 14.78], [6.78, 3.57, 15.47], [2.16, 1.19, 15.47], [2.16, 5.94, 15.47], [4.63, 7.13, 16.15], [1.16, 7.13, 16.15], [0.16, 5.94, 16.84], [0.16, 1.19, 16.84], [2.47, 3.57, 16.84], [2.16, 7.13, 17.52], [4.47, 4.75, 17.53], [4.47, 2.38, 17.53], [6.94, 3.57, 18.21], [3.47, 3.57, 18.21], [2.47, 2.38, 18.9], [2.47, 4.75, 18.9], [4.78, 7.13, 18.9], [4.47, 3.57, 19.58], [6.78, 1.19, 19.58], [6.78, 5.94, 19.58], [2.35, -0.0, 20.25], [5.79, 7.13, 20.26], [4.81, 5.95, 20.98], [4.82, 1.18, 20.99], [0.08, 3.62, 21.0], [6.84, 7.12, 21.6], [2.1, 4.77, 21.68], [2.04, 2.36, 21.6], [4.53, 3.56, 22.57], [1.1, 3.57, 22.34], [0.05, 2.4, 23.01], [0.11, 4.74, 23.07], [2.91, 0.05, 23.02], [2.08, 3.49, 23.68], [4.74, 1.18, 24.1], [4.79, 5.97, 23.97], [0.33, 0.04, 24.14], [3.66, 7.1, 24.56], [2.66, 5.86, 24.99], [2.6, 1.08, 25.17], [4.52, 7.06, 26.14], [5.18, 6.38, 47.21], [1.02, 0.8, 45.69], [2.97, 6.42, 45.83], [4.77, 6.21, 45.6], [1.32, 6.24, 45.25], [1.5, 4.48, 45.27], [6.53, 5.96, 45.1], [1.67, 6.57, 43.59], [0.96, 2.49, 43.73], [0.94, 4.56, 42.19], [6.45, 6.65, 42.27], [1.24, 6.34, 41.88], [4.71, 6.34, 41.96], [1.55, 1.0, 41.63], [2.97, 6.03, 41.57], [4.99, 6.7, 40.18], [0.83, 6.13, 40.18], [0.8, 1.14, 38.73], [2.85, 6.8, 38.79], [4.58, 6.49, 38.45], [1.11, 6.49, 38.44], [1.42, 4.7, 38.17], [6.3, 6.17, 38.1], [1.38, 6.84, 36.71], [0.69, 2.7, 36.71], [0.66, 4.84, 35.26], [6.18, 6.95, 35.32], [0.97, 6.63, 34.98], [4.44, 6.63, 34.98], [1.28, 1.28, 34.7], [2.7, 6.31, 34.63], [4.71, 6.99, 33.24], [0.55, 6.41, 33.24], [0.59, 1.39, 31.84], [2.59, 7.02, 31.85], [4.33, 6.76, 31.48], [0.86, 6.74, 31.51], [1.11, 4.95, 31.23], [6.06, 6.46, 31.17], [1.14, 7.09, 29.78], [0.47, 2.85, 29.84], [0.58, 4.99, 28.44], [5.98, 0.02, 28.4], [0.77, 6.8, 28.05], [0.78, 3.23, 28.2], [1.01, 1.51, 27.72], [2.51, 6.6, 27.72], [0.31, 6.41, 26.45], [1.71, 2.81, 47.21], [4.49, 4.36, 45.69], [6.44, 2.85, 45.83], [1.3, 2.64, 45.6], [4.78, 2.68, 45.25], [4.97, 0.92, 45.27], [3.06, 2.39, 45.1], [5.13, 3.01, 43.59], [4.43, 6.05, 43.73], [4.41, 0.99, 42.19], [2.98, 3.08, 42.27], [4.71, 2.78, 41.88], [1.24, 2.77, 41.96], [5.02, 4.56, 41.63], [6.44, 2.46, 41.57], [1.52, 3.14, 40.18], [4.3, 2.56, 40.18], [4.27, 4.7, 38.73], [6.32, 3.24, 38.79], [1.11, 2.92, 38.45], [4.58, 2.92, 38.44], [4.89, 1.14, 38.17], [2.84, 2.6, 38.1], [4.85, 3.28, 36.71], [4.16, 6.27, 36.71], [4.13, 1.28, 35.26], [2.71, 3.38, 35.32], [4.44, 3.06, 34.98], [0.97, 3.06, 34.98], [4.75, 4.85, 34.7], [6.17, 2.75, 34.63], [1.25, 3.42, 33.24], [4.02, 2.85, 33.24], [4.05, 4.96, 31.69], [6.05, 3.47, 31.82], [0.85, 3.17, 31.55], [4.32, 3.18, 31.44], [4.61, 1.41, 31.24], [2.57, 2.89, 31.15], [4.56, 3.41, 29.64], [3.94, 6.64, 29.74], [4.05, 1.53, 28.05], [2.48, 3.53, 28.05], [4.29, 3.32, 27.75], [4.25, 6.87, 27.96], [4.55, 5.12, 27.82], [6.12, 3.11, 27.55], [4.12, 3.28, 26.07]], "largest_force_eV_per_A": 0.182}, "notes_on_the_results": {"warnings": ["AlF₃'s bare levels, and so the dipole, are those of its partly filled plane, and may be far from a real surface's. So may the line-up, where the crystals hardly bond."]}, "run_times": ["structure search with the learned potential PET-MAD and D3 (168 atoms): 601 s on 16 vCPUs (AMD EPYC).", "r²SCAN+rVV10 potentials and edges of a bulk crystal in our DFT code, 2 runs (8 atoms): 7 to 9 s each on 16 vCPUs (AMD EPYC, Intel Xeon).", "HSE06 band edges of a bulk crystal in our DFT code, 2 runs (8 atoms): 8 to 10 s each on 16 vCPUs (AMD EPYC, Intel Xeon).", "r²SCAN+rVV10 relaxation of a slab in our DFT code, 3 runs (72 to 168 atoms): 136 to 354 s each on 16 vCPUs (AMD EPYC).", "r²SCAN+rVV10 single point of a slab in our DFT code, 3 runs (72 to 168 atoms): 33 to 268 s each on 16 vCPUs (AMD EPYC)."]}